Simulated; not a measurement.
{"formula": "Sr3Sn2", "space_group": "P4_32_12", "property": "elastic stiffness", "method": {"name": "r²SCAN, from the stresses under strains of about 1% with the atoms relaxed, at 0 K", "program": "dft", "known_error": "In our tests of r²SCAN on semiconductors and insulators without moments, the bulk modulus was typically 6% from the measured one (167 crystals), and the shear modulus 4%, mostly too high (57)."}, "notes": ["The constants are the independent ones, in Voigt's notation, with x along a and y in the plane of a and b.", "The first three moduli are a polycrystal's, as Hill's means of Reuss's and Voigt's bounds, and they give the sound speeds and the Debye temperature. The hydrostatic bulk modulus is a single crystal's, in the limit of zero pressure. The minimum conductivity is Cahill's estimate of what vibrations alone would carry in the same solid fully disordered, at high temperature, and isn't the crystal's.", "An elastically stable crystal can still have unstable vibrations.", "The values leave out spin–orbit coupling."], "structure": {"cell": {"a": 6.43, "c": 17.091}, "sites": [["Sr", "4a", 0.1727, 0.1727, 0], ["Sr", "8b", 0.0903, 0.3449, 0.3879], ["Sn", "8b", 0.0915, 0.179, 0.7995]], "relaxed_in": "r²SCAN", "starting_structure": "a guess, made by putting other elements into another crystal's structure, and relaxing or resizing it with learned potentials"}, "values": {"bulk_modulus_GPa": 32.0, "shear_modulus_GPa": 18.3, "young_modulus_GPa": 46.1, "poisson_ratio": 0.26, "elastically_stable": true, "elastic_constants_GPa": {"C11": 54.3, "C12": 19.6, "C13": 18.8, "C33": 66.5, "C44": 24.4, "C66": 9.4}, "density_g_per_cm3": 4.7, "hydrostatic_bulk_modulus_GPa": 31.9, "bulk_modulus_bounds_GPa": [31.9, 32.2], "shear_modulus_bounds_GPa": [17.1, 19.5], "universal_anisotropy_index": 0.71, "bulk_over_shear_modulus": 1.75, "young_moduli_along_x_y_z_GPa": [44.8, 44.8, 56.9], "linear_compressibilities_along_x_y_z_per_TPa": [11.3, 11.3, 8.63], "longitudinal_sound_speed_km_per_s": 3.46, "transverse_sound_speed_km_per_s": 1.97, "mean_sound_speed_km_per_s": 2.19, "debye_temperature_K": 199, "minimum_lattice_thermal_conductivity_W_per_m_K": 0.38}, "ground_state": {"method": "r²SCAN", "program": "dft", "energy_above_hull_meV_per_atom": 28, "magnetic_order": "none"}, "notes_on_the_results": {"notes": ["The remaining notes are on the crystal's structure and ground state.", "At its size, the gap in r²SCAN is typically 20 to 40% too narrow, by our tests, and can be under half the real one."]}, "run_times": {"this_property": ["r²SCAN relaxation in a fixed cell for the elastic constants, 5 runs (20 atoms, 100 k-points): from 25 s (1 step) to 2.5 min (4 steps) on 16 vCPUs, summing to 7.3 min.", "r²SCAN single point for the elastic constants (20 atoms, 100 k-points): 18 s on 16 vCPUs (Intel Xeon).", "Together these used 2.0 vCPU-hours."]}}